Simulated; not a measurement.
{"property": "energy of slip along a plane", "host": "GaN", "host_structure": "zinc-blende", "slip": "slip by 1/2[1 1 0] on (0 0 1)", "series": ["The slip by 1/2[1 1 0] on (0 0 1) in zinc-blende crystals", "Slip in zinc-blende GaN"], "definition": "It's the generalised stacking-fault energy: the excess over the perfect crystal, for each unit of area, as the crystal above a plane slips on that below. Its highest value is the unstable fault energy, and isn't a dislocation's Peierls barrier. On the straight path the atoms and the cell relax only along the normal. Its second half mirrors its first. On the free path they also relax sideways, at right angles to the vector. No atom relaxes along the vector, and the plane keeps its smallest cell, so a lower route may exist. Where the plane has unlike gaps between its layers of atoms, the curve is for one of them, which the structure shows.", "method": "r²SCAN, with plane waves and PAW, in a leaning periodic cell of 20 atoms with no vacuum, and one slip plane in its 22 Å. The learned potential PET-MAD mapped 121 shifts, up to 1.1 Å to either side of the straight path. Its lowest route gave the free path's starts. The plane waves faded out smoothly about a cutoff of 510 eV, with Gaussian smearing of 0.05 eV, and energies are taken to zero width. It was relaxed on 9×9×1 (generalised) k-points, and its energy is on 14×14×1. The DFT code's search for lower electronic states ran on each final structure, and included magnetic ones. HSE06, PBEsol and LDA repeated the highest points as single points on r²SCAN's structures, at 480, 480 and 480 eV. The structures were scaled by 1.000 for PBEsol and 0.991 for LDA, which brings the pure host to that functional's own volume. HSE06 took the coarser mesh, and its energies add r²SCAN's change from that to the finer one. There is no spin–orbit coupling, and no vibration or temperature. Neighbours are listed out to 2.38 Å, or to 1.22 times the nearest one's distance if that is more.", "known_errors": "The energy of slip hasn't been checked against measurements. Cells half as long again moved six curves' tops by 0.3% on average. A search on a wider grid, with about four times the points, found no lower unbroken path for any of 20 curves drawn at random.", "geometry_r2SCAN": {"vector_in_the_printed_cells_ang": [0.0, 3.181, 0.0], "its_length_ang": 3.181, "gap_between_the_atomic_planes_ang": 1.125}, "straight_path": {"highest_energy_mJ_per_m2": {"r2SCAN": 5055, "HSE06": 5206, "PBEsol": 4657, "LDA": 4911}, "agreement": "The methods agree on the sign. They span 549, or 11% of their mean size.", "its_share_of_the_vector": 0.5, "steepest_slope_r2SCAN_GPa": 51.62, "curve_r2SCAN": {"share_of_the_vector": [0.083, 0.167, 0.25, 0.333, 0.417, 0.5], "energy_mJ_per_m2": [238, 949, 2077, 3425, 4584, 5055], "restoring_stress_GPa": [17.98, 35.34, 48.66, 50.43, 33.63, 0.0], "expansion_along_the_normal_ang": [0.01, 0.03, 0.08, 0.15, 0.23, 0.27], "gap_on_the_mesh_eV": [2.51, 2.28, 1.92, 1.26, 0.47, 0.0], "shortest_distance_across_the_plane_ang": ["N–Ga 1.96", "N–Ga 2.00", "N–Ga 2.09", "N–Ga 2.21", "N–Ga 2.37", "N–Ga 2.54"]}, "at_the_highest_point_r2SCAN": {"on_the_coarser_mesh_mJ_per_m2": 5057, "nearest_inequivalent_atoms": [{"element": "N", "height_ang": -2.95, "neighbours_ang": "2 Ga at 1.945, 2 Ga at 1.953", "bader_charge_e": -1.64}, {"element": "Ga", "height_ang": -1.82, "neighbours_ang": "2 N at 1.953, 2 N at 2.011", "bader_charge_e": 1.59}, {"element": "N", "height_ang": -0.59, "neighbours_ang": "2 Ga at 2.011", "bader_charge_e": -1.54}, {"element": "Ga", "height_ang": 0.59, "neighbours_ang": "2 N at 2.008", "bader_charge_e": 1.51}, {"element": "N", "height_ang": 1.81, "neighbours_ang": "2 Ga at 1.951, 2 Ga at 2.008", "bader_charge_e": -1.56}, {"element": "Ga", "height_ang": 2.94, "neighbours_ang": "4 N at 1.949", "bader_charge_e": 1.64}], "cell_ang": [[3.181, 0.0, 0.0], [0.0, 3.181, 0.0], [0.0, -1.59, 22.762]], "atoms_ang": ["Ga 1.590 1.590 0.428", "N 1.590 0.000 1.552", "Ga 0.000 0.000 2.677", "N 0.000 1.590 3.801", "Ga 1.590 1.590 4.927", "N 1.590 0.000 6.050", "Ga 0.000 0.000 7.176", "N 0.000 1.590 8.297", "Ga 1.590 1.590 9.430", "N 1.590 0.000 10.661", "Ga 0.000 1.590 11.837", "N 0.000 0.000 13.064", "Ga 1.590 0.000 14.194", "N 1.590 1.590 15.318", "Ga 0.000 1.590 16.442", "N 0.000 0.000 17.566", "Ga 1.590 0.000 18.691", "N 1.590 1.590 19.815", "Ga 0.000 1.590 20.941", "N 0.000 0.000 22.065"]}}, "free_path": {"highest_energy_mJ_per_m2": {"r2SCAN": 4889, "HSE06": 5018, "PBEsol": 4590, "LDA": 4834}, "agreement": "The methods agree on the sign. They span 428, or 9% of their mean size.", "its_share_of_the_vector": 0.5, "curve_r2SCAN": {"share_of_the_vector": [0.083, 0.167, 0.25, 0.333, 0.417, 0.5, 0.583, 0.667, 0.75, 0.833, 0.917], "energy_mJ_per_m2": [238, 949, 2077, 3425, 4574, 4889, 4574, 3425, 2077, 949, 238], "restoring_stress_GPa": [17.98, 35.33, 48.64, 50.43, 27.27, 0.0, -27.27, -50.43, -48.64, -35.33, -17.98], "expansion_along_the_normal_ang": [0.01, 0.03, 0.08, 0.16, 0.3, 0.43, 0.3, 0.16, 0.08, 0.03, 0.01], "move_to_the_side_ang": [0.0, 0.0, 0.0, 0.0, 0.28, 0.64, 0.28, 0.0, 0.0, 0.0, 0.0], "gap_on_the_mesh_eV": [2.51, 2.28, 1.92, 1.27, 0.42, 0.03, 0.42, 1.27, 1.92, 2.28, 2.51], "shortest_distance_across_the_plane_ang": ["N–Ga 1.96", "N–Ga 2.00", "N–Ga 2.09", "N–Ga 2.21", "N–Ga 2.11", "N–Ga 2.17", "N–Ga 2.11", "N–Ga 2.21", "N–Ga 2.09", "N–Ga 2.00", "N–Ga 1.96"]}, "at_the_highest_point_r2SCAN": {"on_the_coarser_mesh_mJ_per_m2": 4890, "nearest_inequivalent_atoms": [{"element": "N", "height_ang": -3.02, "neighbours_ang": "1 Ga at 1.941, 2 Ga at 1.946, 1 Ga at 1.958", "bader_charge_e": -1.64}, {"element": "Ga", "height_ang": -1.89, "neighbours_ang": "1 N at 1.941, 1 N at 1.958, 2 N at 2.014", "bader_charge_e": 1.63}, {"element": "N", "height_ang": -0.66, "neighbours_ang": "2 Ga at 2.014, 2 Ga at 2.165", "bader_charge_e": -1.59}, {"element": "Ga", "height_ang": 0.66, "neighbours_ang": "2 N at 2.033, 2 N at 2.165", "bader_charge_e": 1.52}, {"element": "N", "height_ang": 1.9, "neighbours_ang": "1 Ga at 1.945, 1 Ga at 1.964, 2 Ga at 2.033", "bader_charge_e": -1.57}, {"element": "Ga", "height_ang": 3.04, "neighbours_ang": "3 N at 1.946, 1 N at 1.964", "bader_charge_e": 1.64}], "cell_ang": [[3.181, 0.0, 0.0], [0.0, 3.181, 0.0], [-0.643, -1.59, 22.92]], "atoms_ang": ["Ga 1.363 1.590 0.352", "N 1.364 0.000 1.476", "Ga -0.226 0.000 2.601", "N -0.226 1.590 3.725", "Ga 1.365 1.590 4.850", "N 1.365 0.000 5.974", "Ga -0.226 0.000 7.100", "N -0.231 1.590 8.221", "Ga 1.349 1.590 9.348", "N 1.434 0.000 10.581", "Ga 2.094 1.590 11.894", "N 2.315 0.000 13.141", "Ga 0.712 0.000 14.277", "N 0.720 1.590 15.400", "Ga 2.310 1.590 16.523", "N 2.310 0.000 17.648", "Ga 0.720 0.000 18.773", "N 0.720 1.590 19.897", "Ga 2.310 1.590 21.022", "N 2.311 0.000 22.146"]}}, "perfect_crystal_r2SCAN": {"space_group": "F-43m (216)", "unstrained_cell_to_which_the_indices_refer": {"a_ang": 4.499, "b_ang": 4.499, "c_ang": 4.499, "alpha": 90.0, "beta": 90.0, "gamma": 90.0}, "bulk_modulus_at_fixed_shape_and_sites_GPa": 196, "unstrained_gap_eV": 2.18, "atoms": [{"element": "Ga", "neighbours_ang": "4 N at 1.948", "bader_charge_e": 1.66}, {"element": "N", "neighbours_ang": "4 Ga at 1.948", "bader_charge_e": -1.66}]}, "run_times": ["r²SCAN relaxation of the perfect crystal, in the DFT code (2 atoms): 8 s on 8 vCPUs (AMD EPYC).", "a search of paths of slip on the learned potential PET-MAD (12 atoms): 23 s on 16 vCPUs (AMD EPYC).", "r²SCAN single points of the perfect crystal, in the DFT code (20 atoms): 44 s on 8 vCPUs (Intel Xeon).", "r²SCAN relaxations and single points along a slip, in the DFT code, 3 runs (20 atoms): 281 to 961 s each on 16 vCPUs (AMD EPYC, Intel Xeon).", "HSE06 single points on r²SCAN's structures, in the DFT code (20 atoms): 599 s on 16 vCPUs (Intel Xeon).", "PBEsol search for the perfect crystal's volume, in the DFT code (2 atoms): 4 s on 8 vCPUs (AMD EPYC).", "PBEsol single points on r²SCAN's structures, in the DFT code (20 atoms): 106 s on 16 vCPUs (AMD EPYC).", "LDA search for the perfect crystal's volume, in the DFT code (2 atoms): 5 s on 8 vCPUs (AMD EPYC).", "LDA single points on r²SCAN's structures, in the DFT code (20 atoms): 199 s on 16 vCPUs (Intel Xeon)."]}